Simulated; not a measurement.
{"material": "P6₃/mmc WS₂(0001) on R-3m GeSb₂Te₄(0001)", "family": "junctions of semiconductors and insulators", "design": {"substrate": "GeSb2Te4", "film": "WS2", "fit": 1}, "method": "One abrupt interface between two stoichiometric slabs in vacuum, at 0 K, with the film strained to the substrate. Indices are on the axes of each space group's standard setting. Each crystal was relaxed beforehand in r²SCAN+rVV10 in VASP. The learned potential PET-MAD ranked its faces and endings, and with D3 chose the arrangement, and but for magnetic metals and some other magnets set the film's thinning and inner displacements and each slab's far face, which DFT holds as they are. r²SCAN+rVV10 in our DFT code (PAW, 480 eV, dipole correction) relaxed up to 6 Å on each side of the interface, and the same atoms of each slab alone, for up to three pairs of endings. The values are those of the pair with the highest work of separation less the cost of its two cuts, which is the potential's less what the bare slabs gain in DFT. Band edges are those of the unstrained bulk crystals in HSE06, plus any spin–orbit shift, lined up by the atoms' potentials in each slab's middle, and followed to the interface along any field there. The spin–orbit shifts of GeSb₂Te₄ are HSE06's own, on that build. They're how far the whole zone's edges move, against the mean potential, when the coupling is turned on. The spin–orbit shifts of WS₂ are from r²SCAN in VASP.", "check_against_measurements": {"summary": "The valence offsets were compared with published measurements on 103 pairs, whatever face was measured, and the conduction offsets on 40, many of them derived from measured gaps. They were 0.91 and 0.93 eV off (root mean square). Half of the valence offsets were within 0.38 eV, but 19 missed by over 1 eV, and the worst by 3.9 eV. Sorted afterwards, those with a face that is said to be made neutral by a partly filled plane, or with a warning of a field, did no better than predicting no change, and those with a gap of over 6 eV were about 1.2 eV off. The work and the dipole are unchecked. About a fifth of the library was added after this comparison: most of its magnets, ordered alloys and semimetals, every crystal of over 24 atoms, and those with Pr, Nd or a noble gas.", "properties": {"valence offset": {"bar": "missed, with a mean error in a change of 0.92 eV, against a bar of 0.35 and 1.76 for predicting no change", "least_change_taken_as_resolved": "0.95 eV"}, "conduction offset": {"bar": "missed, with a mean error in a change of 0.70 eV, against a bar of 0.35 and 1.42 for predicting no change", "least_change_taken_as_resolved": "0.95 eV"}}}, "known_limit": "Our DFT code often warns that a k-mesh, which is shifted off Γ, lacks the crystal's symmetry. For 107 bulk crystals with that warning, the HSE06 gaps were within 0.1 eV of VASP's. Its effect on the slabs is untested.", "warnings": ["GeSb₂Te₄ is a small ordered cell, which stands for a crystal whose mixed atoms are usually disordered. Its gap and band edges may differ from a random one's by a few tenths of an eV.", "Nothing tests how far the two crystals would react in time, or whether this interface could be grown. Other faces, endings or oxygen contents can give very different values."], "caution": "Some of these results are doubtful; see the notes after them.", "substrate": {"formula": "GeSb2Te4", "space_group": "R-3m", "lattice_lengths_A": [4.26, 4.26, 41.25], "face": "(0001)", "cells_in_the_ending": 1, "outer_planes_before_relaxing": "Te, Sb at 1.7 Å", "on_the_relaxed_bare_face": "each element's outermost atom lies at a depth of 0.0 Å for Te, 1.7 Å for Sb and 5.4 Å for Ge", "hse06_gap_eV": 0.12, "r2scan_rvv10_gap_without_spin_orbit_coupling_eV": 0.31, "spin_orbit_coupling_included": true, "bare_ionisation_energy_eV": 4.61, "bare_electron_affinity_eV": 4.48}, "film": {"formula": "WS2", "space_group": "P6_3/mmc", "lattice_lengths_A": [3.167, 3.167, 12.419], "face": "(0001)", "cells_in_the_ending": 1, "outer_planes_before_relaxing": "S, W at 1.6 Å", "on_the_relaxed_bare_face": "each element's outermost atom lies at a depth of 0.0 Å for S and 1.5 Å for W", "note": "The lattice lengths are the unstrained crystal's, and the bare levels the strained film's.", "hse06_gap_eV": 1.5, "r2scan_rvv10_gap_without_spin_orbit_coupling_eV": 1.11, "spin_orbit_coupling_included": true, "bare_ionisation_energy_eV": 5.55, "bare_electron_affinity_eV": 4.05}, "fit": "7 cells of WS₂(0001) on 4 of GeSb₂Te₄(0001), with [1-540] along [1-210], in 62.9 Å² and 140 atoms; the film is strained by +1.7% and +1.7% in the plane and −0.3% along its normal", "values": {"valence_offset_eV": -0.88, "conduction_offset_eV": 0.49, "work_of_separation_J_per_m2": 0.27, "shortest_distance_across_A": 3.53, "interface_dipole_eV": 0.06, "alignment": "straddling (type I), with the lower conduction edge in GeSb₂Te₄ and the higher valence edge in GeSb₂Te₄"}, "standard_errors": {}, "definitions": {"valence_offset_eV": "The film's valence edge less the substrate's.", "conduction_offset_eV": "The film's conduction edge less the substrate's.", "work_of_separation_J_per_m2": "The energy to part the interface into two relaxed slabs, with the film still strained.", "shortest_distance_across_A": "The shortest distance between an atom of the substrate and one of the film.", "interface_dipole_eV": "How far joining raises the film's levels against the substrate's, from where a common vacuum level puts them."}, "search": ["the learned potential PET-MAD, with D3's dispersion, relaxed 32 placings, and has a work of separation of 0.31 J/m² for this one", "GeSb₂Te₄ ends, before relaxing and in one cell of its face, in Te, Sb at 1.7 Å", "WS₂ ends, before relaxing and in one cell of its face, in S, W at 1.6 Å"], "other_endings": [], "bonding": "shortest distance across 3.53 Å (S–Te, the film's atom first); contacts within 1.17 times their covalent radii and 0.7 Å of both atoms' shortest: none", "structure": {"cell_A": [[8.52, 0.0, 0.0], [-4.26, 7.378, 0.0], [0.0, 0.0, 64.0]], "symbols": "Te Sb Te Ge Te Sb Te Te Sb Te Ge Te Sb Te Te Sb Te Ge Te Sb Te Te Sb Te Ge Te Sb Te Te Sb Te Ge Te Sb Te Te Sb Te Ge Te Sb Te Te Sb Te Ge Te Sb Te Te Sb Te Ge Te Sb Te S W S S W S S W S S W S S W S S W S S W S S W S S W S S W S S W S S W S S W S S W S S W S S W S S W S S W S S W S S W S S W S S W S S W S S W S S W S S W S S W S S W S", "substrate_atoms": 56, "positions_from_the_learned_potential_A": [[0.0, 2.46, 7.27], [2.14, 1.23, 8.97], [0.0, 0.0, 10.98], [-0.0, 2.46, 12.64], [2.13, 1.23, 14.33], [2.13, 3.69, 16.34], [-0.0, 2.46, 18.04], [2.13, 1.23, 20.99], [0.0, 0.0, 22.69], [0.0, 2.46, 24.7], [2.13, 1.23, 26.39], [2.13, 3.7, 28.03], [-0.0, 2.46, 30.06], [2.15, 1.26, 31.74], [-2.13, 6.15, 7.27], [0.01, 4.92, 8.97], [-2.13, 3.69, 10.98], [-2.13, 6.15, 12.64], [-0.0, 4.92, 14.33], [-0.0, 7.38, 16.34], [-2.13, 6.15, 18.04], [-0.0, 4.92, 20.99], [-2.13, 3.69, 22.69], [-2.13, 6.15, 24.7], [-0.0, 4.92, 26.39], [4.25, 0.01, 28.04], [-2.13, 6.15, 30.07], [-0.0, 4.9, 31.75], [4.26, 2.46, 7.27], [6.4, 1.23, 8.97], [4.26, 0.0, 10.98], [4.26, 2.46, 12.64], [6.39, 1.23, 14.33], [6.39, 3.69, 16.34], [4.26, 2.46, 18.04], [6.39, 1.23, 20.99], [4.26, 0.0, 22.69], [4.26, 2.46, 24.7], [6.39, 1.23, 26.39], [-2.12, 3.7, 28.04], [4.26, 2.46, 30.05], [6.38, 1.24, 31.76], [2.13, 6.15, 7.27], [4.27, 4.92, 8.97], [2.13, 3.69, 10.98], [2.13, 6.15, 12.64], [4.26, 4.92, 14.33], [4.26, 7.38, 16.34], [2.13, 6.15, 18.04], [4.26, 4.92, 20.99], [2.13, 3.69, 22.69], [2.13, 6.15, 24.7], [4.26, 4.92, 26.39], [4.26, 7.37, 28.04], [2.13, 6.15, 30.06], [4.23, 4.93, 31.75], [4.02, 3.54, 56.73], [4.62, 1.79, 55.18], [4.02, 3.54, 53.63], [4.62, 1.79, 50.58], [4.01, 3.54, 49.03], [4.62, 1.79, 47.48], [4.0, 3.56, 44.38], [4.61, 1.8, 42.84], [4.0, 3.56, 41.29], [4.61, 1.8, 38.24], [4.0, 3.55, 36.69], [4.61, 1.8, 35.14], [1.58, 5.65, 56.73], [2.19, 3.89, 55.18], [1.58, 5.65, 53.63], [2.19, 3.9, 50.58], [1.58, 5.65, 49.03], [2.19, 3.9, 47.48], [1.57, 5.66, 44.38], [2.18, 3.91, 42.84], [1.57, 5.66, 41.29], [2.17, 3.91, 38.24], [1.57, 5.66, 36.69], [2.17, 3.9, 35.13], [0.97, 2.49, 56.73], [1.58, 0.73, 55.18], [0.97, 2.49, 53.63], [1.58, 0.73, 50.58], [0.97, 2.49, 49.03], [1.58, 0.73, 47.48], [0.96, 2.5, 44.38], [1.57, 0.75, 42.84], [0.96, 2.5, 41.29], [1.56, 0.75, 38.25], [0.96, 2.5, 36.69], [1.56, 0.74, 35.16], [3.41, 0.38, 56.73], [-0.25, 6.0, 55.18], [3.41, 0.38, 53.63], [-0.25, 6.0, 50.58], [3.4, 0.38, 49.03], [-0.25, 6.0, 47.48], [3.39, 0.39, 44.38], [-0.26, 6.02, 42.84], [3.39, 0.39, 41.29], [-0.25, 6.02, 38.24], [3.39, 0.4, 36.7], [-0.26, 6.02, 35.15], [-1.46, 4.6, 56.73], [-0.85, 2.84, 55.18], [-1.46, 4.6, 53.63], [-0.86, 2.84, 50.58], [-1.46, 4.6, 49.03], [-0.86, 2.84, 47.48], [-1.48, 4.61, 44.38], [-0.87, 2.85, 42.84], [-1.48, 4.61, 41.29], [-0.87, 2.85, 38.24], [-1.47, 4.61, 36.69], [-0.87, 2.85, 35.14], [6.45, 1.43, 56.73], [2.8, 7.06, 55.18], [6.45, 1.44, 53.63], [2.8, 7.06, 50.58], [6.45, 1.44, 49.03], [2.8, 7.06, 47.48], [6.44, 1.45, 44.38], [2.78, 7.07, 42.84], [6.44, 1.45, 41.29], [2.78, 7.07, 38.24], [6.43, 1.45, 36.68], [2.79, 7.06, 35.14], [4.62, 6.7, 56.73], [5.23, 4.95, 55.18], [4.62, 6.71, 53.63], [5.23, 4.95, 50.58], [4.62, 6.71, 49.03], [5.23, 4.95, 47.48], [4.61, 6.72, 44.38], [5.22, 4.96, 42.84], [4.61, 6.72, 41.29], [5.22, 4.96, 38.24], [4.61, 6.71, 36.7], [5.23, 4.96, 35.15]], "relaxed_positions_A": [[0.0, 2.46, 7.27], [2.14, 1.23, 8.97], [0.0, 0.0, 10.98], [0.0, 2.46, 12.64], [2.13, 1.23, 14.33], [2.13, 3.69, 16.34], [0.0, 2.46, 18.04], [2.13, 1.23, 20.99], [0.0, 0.0, 22.69], [0.0, 2.46, 24.7], [2.13, 1.23, 26.39], [2.15, 3.68, 28.06], [-0.02, 2.47, 30.05], [2.18, 1.24, 31.74], [-2.13, 6.15, 7.27], [0.01, 4.92, 8.97], [-2.13, 3.69, 10.98], [-2.13, 6.15, 12.64], [0.0, 4.92, 14.33], [0.0, 7.38, 16.34], [-2.13, 6.15, 18.04], [0.0, 4.92, 20.99], [-2.13, 3.69, 22.69], [-2.13, 6.15, 24.7], [0.0, 4.92, 26.39], [4.27, -0.01, 28.06], [-2.15, 6.16, 30.06], [0.02, 4.88, 31.76], [4.26, 2.46, 7.27], [6.4, 1.23, 8.97], [4.26, 0.0, 10.98], [4.26, 2.46, 12.64], [6.39, 1.23, 14.33], [6.39, 3.69, 16.34], [4.26, 2.46, 18.04], [6.39, 1.23, 20.99], [4.26, 0.0, 22.69], [4.26, 2.46, 24.7], [6.39, 1.23, 26.39], [-2.1, 3.68, 28.06], [4.25, 2.47, 30.04], [6.41, 1.23, 31.76], [2.13, 6.15, 7.27], [4.27, 4.92, 8.97], [2.13, 3.69, 10.98], [2.13, 6.15, 12.64], [4.26, 4.92, 14.33], [4.26, 7.38, 16.34], [2.13, 6.15, 18.04], [4.26, 4.92, 20.99], [2.13, 3.69, 22.69], [2.13, 6.15, 24.7], [4.26, 4.92, 26.39], [4.27, 7.36, 28.07], [2.11, 6.16, 30.06], [4.25, 4.91, 31.75], [4.02, 3.54, 56.81], [4.62, 1.79, 55.26], [4.02, 3.54, 53.71], [4.62, 1.79, 50.66], [4.01, 3.54, 49.11], [4.62, 1.79, 47.56], [4.0, 3.56, 44.46], [4.61, 1.8, 42.91], [4.0, 3.56, 41.37], [4.61, 1.8, 38.26], [4.0, 3.56, 36.71], [4.6, 1.8, 35.16], [1.58, 5.65, 56.81], [2.19, 3.89, 55.26], [1.58, 5.65, 53.71], [2.19, 3.9, 50.66], [1.58, 5.65, 49.11], [2.19, 3.9, 47.56], [1.57, 5.66, 44.46], [2.18, 3.91, 42.91], [1.57, 5.66, 41.37], [2.17, 3.91, 38.25], [1.57, 5.66, 36.71], [2.17, 3.91, 35.16], [0.97, 2.49, 56.81], [1.58, 0.73, 55.26], [0.97, 2.49, 53.71], [1.58, 0.73, 50.66], [0.97, 2.49, 49.11], [1.58, 0.73, 47.56], [0.96, 2.5, 44.46], [1.57, 0.75, 42.91], [0.96, 2.5, 41.37], [1.56, 0.75, 38.27], [0.96, 2.5, 36.71], [1.56, 0.74, 35.18], [3.41, 0.38, 56.81], [-0.25, 6.0, 55.26], [3.41, 0.38, 53.71], [-0.25, 6.0, 50.66], [3.4, 0.38, 49.11], [-0.25, 6.0, 47.56], [3.39, 0.39, 44.46], [-0.26, 6.02, 42.91], [3.39, 0.39, 41.37], [-0.26, 6.02, 38.26], [3.39, 0.4, 36.72], [-0.26, 6.02, 35.17], [-1.46, 4.6, 56.81], [-0.85, 2.84, 55.26], [-1.46, 4.6, 53.71], [-0.86, 2.84, 50.66], [-1.46, 4.6, 49.11], [-0.86, 2.84, 47.56], [-1.48, 4.61, 44.46], [-0.87, 2.85, 42.91], [-1.48, 4.61, 41.37], [-0.87, 2.85, 38.26], [-1.47, 4.61, 36.72], [-0.87, 2.85, 35.16], [6.45, 1.43, 56.81], [2.8, 7.06, 55.26], [6.45, 1.44, 53.71], [2.8, 7.06, 50.66], [6.45, 1.44, 49.11], [2.8, 7.06, 47.56], [6.44, 1.45, 44.46], [2.78, 7.07, 42.91], [6.44, 1.45, 41.37], [2.78, 7.07, 38.26], [6.43, 1.45, 36.71], [2.79, 7.06, 35.16], [4.62, 6.7, 56.81], [5.23, 4.95, 55.26], [4.62, 6.71, 53.71], [5.23, 4.95, 50.66], [4.62, 6.71, 49.11], [5.23, 4.95, 47.56], [4.61, 6.72, 44.46], [5.22, 4.96, 42.91], [4.61, 6.72, 41.37], [5.22, 4.96, 38.26], [4.61, 6.71, 36.72], [5.23, 4.96, 35.18]], "largest_force_eV_per_A": 0.019}, "notes_on_the_results": {"warnings": ["Spin–orbit coupling may close or invert GeSb₂Te₄'s gap, so its edges may be out by a few tenths of an eV.", "The comparison with measurements had no search of the whole zone, and took every spin–orbit shift from r²SCAN, so it doesn't test how the edges of GeSb₂Te₄ are found here."]}, "run_times": ["structure search with the learned potential PET-MAD and D3 (140 atoms): 202 s on 16 vCPUs (AMD EPYC).", "r²SCAN+rVV10 potentials and edges of a bulk crystal in our DFT code, 2 runs (6 to 7 atoms): 7 to 18 s each on 16 vCPUs (AMD EPYC, Intel Xeon).", "HSE06 band edges of a bulk crystal in our DFT code, 2 runs (6 to 7 atoms): 10 to 31 s each on 16 vCPUs (AMD EPYC).", "r²SCAN+rVV10 relaxation of a slab in our DFT code, 3 runs (56 to 140 atoms): 35 to 209 s each on 16 vCPUs (Intel Xeon).", "r²SCAN+rVV10 single point of a slab in our DFT code, 3 runs (56 to 140 atoms): 46 to 693 s each on 16 vCPUs (AMD EPYC, Intel Xeon).", "HSE06 band edges of GeSb₂Te₄, at listed points and over the zone, in our DFT code (7 atoms): 35 s on 16 vCPUs (Intel Xeon).", "HSE06 band edges of GeSb₂Te₄ over the zone, without and with spin–orbit coupling, each started from r²SCAN, in our DFT code (7 atoms): 131 s on 16 vCPUs (Intel Xeon).", "HSE06 band edges of WS₂, at listed points and over the zone, in our DFT code (6 atoms): 9 s on 16 vCPUs (AMD EPYC)."]}